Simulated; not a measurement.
{"material": "amorphous As₁₆Ge₁₁Si₇Te₆₆", "family": "chalcogenide glasses", "design": {"Ge": 11, "As": 16, "Sb": 0, "Si": 7, "Ga": 0, "chalcogens": {"Te": 100}}, "nominal_atomic_percent": {"As": 16, "Ge": 11, "Si": 7, "Te": 66.0}, "method": "One small cell of this glass, which a learned potential quenched from the melt. r²SCAN-D3 in the DFT code relaxed the atoms without spin, in a cell whose volume the potential had set, and HSE06 was run on the result. A gap lies between a cell's highest filled and lowest empty levels at Γ. The gap without tail states leaves about four orbitals per hundred atoms out of each band. The formation energy is from the elements' crystals, with no correction. The quench is many orders of magnitude faster than any real melt's, and the glass has no hydrogen or pores, so a deposited film may be denser or lighter. This composition may crystallise or unmix when it is really melted. In tests r²SCAN-D3 lowered the potential's resting cells by 20 to 75 meV/atom, so the potential's structures are approximate.", "check_against_measurements": "None of these values has been checked against measurements.", "atoms_in_the_cell": {"As": 12, "Ge": 8, "Si": 6, "Te": 51}, "shows_crystalline_order": false, "formation_energy_ev_per_atom": 0.059, "r2scan_gap_ev": 0.223, "r2scan_gap_without_tail_states_ev": 1.173, "hse06_gap_ev": 0.381, "hse06_gap_without_tail_states_ev": 1.548, "relaxation": {"converged": true, "steps": 14, "energy_change_ev": -2.302, "largest_force_left_ev_per_angstrom": 0.069}, "structure_from_the_learned_potential": {"cubic_cell_side_angstrom": 13.841, "positions_angstrom": {"As": [[8.895, 4.703, 12.239], [12.39, 5.964, 12.982], [7.96, 2.321, 7.363], [1.094, 5.247, 4.559], [10.983, 4.22, 6.6], [2.116, 10.9, 1.369], [2.263, 4.925, 6.768], [1.927, 12.532, 13.272], [4.955, 9.284, 4.376], [2.505, 12.403, 3.29], [12.949, 12.725, 3.655], [8.799, 4.659, 7.79]], "Ge": [[8.872, 11.621, 5.168], [5.932, 10.818, 2.691], [9.894, 1.612, 9.895], [10.005, 6.713, 13.25], [0.433, 1.493, 7.74], [13.533, 10.953, 1.98], [11.691, 12.168, 7.562], [3.422, 3.92, 9.531]], "Si": [[5.867, 11.956, 12.932], [13.544, 7.735, 0.222], [3.001, 10.611, 4.83], [6.515, 2.421, 9.269], [2.475, 6.393, 12.058], [9.586, 9.146, 8.054]], "Te": [[5.972, 4.8, 9.912], [4.214, 1.442, 8.941], [11.916, 8.107, 8.108], [2.013, 1.362, 5.642], [2.677, 3.883, 12.098], [0.711, 0.681, 0.678], [5.891, 11.349, 10.457], [12.106, 11.469, 13.711], [12.217, 4.295, 1.12], [1.323, 13.458, 9.414], [7.199, 5.716, 5.902], [3.616, 5.266, 3.66], [2.703, 7.518, 7.204], [0.656, 7.147, 10.499], [4.535, 7.632, 11.204], [9.403, 7.198, 1.928], [10.133, 3.713, 4.172], [9.443, 11.573, 8.777], [8.184, 7.802, 9.705], [3.654, 2.875, 2.269], [4.19, 0.012, 13.144], [5.007, 13.213, 3.105], [13.572, 9.495, 12.24], [9.716, 3.194, 0.406], [0.281, 2.786, 4.041], [13.467, 1.771, 12.191], [10.749, 4.137, 10.407], [11.607, 10.977, 5.149], [2.082, 6.989, 0.65], [11.377, 0.123, 11.564], [6.728, 6.591, 2.408], [12.668, 8.514, 2.457], [11.594, 6.645, 5.751], [9.379, 8.877, 11.939], [1.197, 8.858, 5.289], [3.558, 11.811, 6.983], [5.948, 10.296, 6.608], [0.384, 4.081, 8.51], [8.089, 12.815, 13.742], [5.341, 9.825, 0.353], [11.756, 0.911, 7.173], [11.098, 0.084, 2.167], [8.623, 8.862, 5.701], [5.956, 5.487, 13.816], [8.51, 11.086, 2.477], [13.66, 11.169, 8.946], [7.561, 1.229, 11.228], [6.083, 3.181, 5.712], [3.401, 10.158, 10.716], [6.154, 2.927, 1.088], [9.332, 1.048, 4.083]]}}, "structure_relaxed_by_dft": {"cubic_cell_side_angstrom": 13.841, "positions_angstrom": {"As": [[8.969, 4.706, 12.451], [12.39, 6.131, 12.907], [7.838, 2.173, 7.358], [1.133, 5.106, 4.551], [10.754, 3.862, 6.476], [2.013, 10.994, 1.266], [2.163, 4.546, 6.739], [1.831, 12.639, 13.221], [5.254, 9.336, 4.447], [2.447, 12.252, 3.38], [13.025, 12.818, 3.674], [8.705, 4.487, 7.797]], "Ge": [[8.787, 11.605, 5.566], [6.004, 11.047, 2.801], [9.635, 1.814, 10.018], [9.985, 6.848, 13.233], [0.246, 1.434, 7.845], [13.427, 11.143, 1.813], [12.037, 12.022, 7.325], [3.422, 4.05, 9.637]], "Si": [[5.741, 12.191, 12.817], [13.574, 7.915, 0.1], [3.179, 10.49, 4.876], [6.282, 2.288, 9.15], [2.501, 6.307, 12.234], [9.885, 8.852, 8.009]], "Te": [[6.127, 4.582, 10.125], [3.968, 1.412, 9.019], [12.148, 7.706, 7.879], [2.013, 1.352, 5.873], [2.647, 3.815, 12.234], [0.57, 0.874, 0.413], [5.756, 11.158, 10.492], [11.794, 11.538, 13.669], [12.324, 4.646, 1.204], [0.781, 13.428, 9.664], [7.113, 5.719, 6.025], [3.757, 5.041, 3.904], [2.898, 7.074, 7.08], [0.81, 7.193, 10.623], [4.685, 7.351, 11.458], [9.463, 7.573, 1.884], [9.743, 3.698, 4.045], [10.142, 11.175, 8.958], [8.195, 7.737, 9.51], [3.509, 2.818, 2.272], [4.055, 0.186, 13.175], [4.837, 13.289, 3.273], [13.404, 9.672, 12.116], [10.005, 3.265, 0.497], [0.341, 2.619, 4.094], [13.307, 2.006, 11.951], [10.773, 4.193, 10.501], [11.636, 10.973, 4.912], [1.998, 7.054, 0.761], [11.151, 0.234, 11.544], [6.711, 7.009, 2.093], [12.722, 8.612, 2.367], [11.712, 6.178, 5.65], [8.889, 8.814, 11.956], [1.406, 8.721, 5.318], [3.721, 11.858, 6.941], [6.197, 10.457, 6.639], [0.234, 3.94, 8.6], [8.041, 13.213, 12.965], [5.523, 10.123, 0.394], [11.699, 0.765, 6.974], [11.299, 0.325, 2.142], [8.912, 8.823, 5.669], [6.163, 5.15, 0.18], [8.535, 11.478, 2.869], [0.697, 11.35, 7.838], [7.229, 1.799, 11.58], [5.728, 3.329, 5.953], [3.426, 9.682, 10.574], [6.21, 2.858, 1.719], [9.166, 0.957, 3.784]]}}, "run_times": ["a learned potential's quench at 0.5 K/ps in LAMMPS, 4 melts to a run, 4 runs (400 atoms): 4,824 to 4,891 s each on 4 vCPUs (AMD EPYC).", "a learned potential's quench of 6 small cells in LAMMPS (79 atoms): 162 s on 4 vCPUs (AMD EPYC).", "r²SCAN-D3 relaxation, 6 runs (77 to 82 atoms): 118 to 438 s each on 16 vCPUs (AMD EPYC).", "r²SCAN-D3 single point, 6 runs (77 to 82 atoms): 9 to 25 s each on 16 vCPUs (AMD EPYC, Intel Xeon).", "HSE06 single point, 6 runs (77 to 82 atoms): 27 to 51 s each on 16 vCPUs (AMD EPYC, Intel Xeon)."]}